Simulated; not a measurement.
{"material": "F-43m BeSe(100) on Pm-3m TlBr(110)", "family": "junctions of semiconductors and insulators", "design": {"substrate": "TlBr", "film": "BeSe", "fit": 1}, "method": "One abrupt interface between two stoichiometric slabs in vacuum, at 0 K, with the film strained to the substrate. Indices are on the axes of each space group's standard setting. Each crystal was relaxed beforehand in r²SCAN+rVV10 in VASP. The learned potential PET-MAD ranked its faces and endings, and with D3 chose the arrangement, and but for magnetic metals and some other magnets set the film's thinning and inner displacements and each slab's far face, which DFT holds as they are. r²SCAN+rVV10 in our DFT code (PAW, 480 eV, dipole correction) relaxed up to 6 Å on each side of the interface, and the same atoms of each slab alone, for up to three pairs of endings. The values are those of the pair with the highest work of separation less the cost of its two cuts, which is the potential's less what the bare slabs gain in DFT. Band edges are those of the unstrained bulk crystals in HSE06, plus any spin–orbit shift, lined up by the atoms' potentials in each slab's middle, and followed to the interface along any field there. The spin–orbit shifts of TlBr are HSE06's own, on that build. They're how far the whole zone's edges move, against the mean potential, when the coupling is turned on. The spin–orbit shifts of BeSe are from r²SCAN in VASP.", "check_against_measurements": {"summary": "The valence offsets were compared with published measurements on 103 pairs, whatever face was measured, and the conduction offsets on 40, many of them derived from measured gaps. They were 0.91 and 0.93 eV off (root mean square). Half of the valence offsets were within 0.38 eV, but 19 missed by over 1 eV, and the worst by 3.9 eV. Sorted afterwards, those with a face that is said to be made neutral by a partly filled plane, or with a warning of a field, did no better than predicting no change, and those with a gap of over 6 eV were about 1.2 eV off. The work and the dipole are unchecked. About a fifth of the library was added after this comparison: most of its magnets, ordered alloys and semimetals, every crystal of over 24 atoms, and those with Pr, Nd or a noble gas.", "properties": {"valence offset": {"bar": "missed, with a mean error in a change of 0.92 eV, against a bar of 0.35 and 1.76 for predicting no change", "least_change_taken_as_resolved": "0.95 eV"}, "conduction offset": {"bar": "missed, with a mean error in a change of 0.70 eV, against a bar of 0.35 and 1.42 for predicting no change", "least_change_taken_as_resolved": "0.95 eV"}}}, "known_limit": "Our DFT code often warns that a k-mesh, which is shifted off Γ, lacks the crystal's symmetry. For 107 bulk crystals with that warning, the HSE06 gaps were within 0.1 eV of VASP's. Its effect on the slabs is untested.", "warnings": ["Nothing tests how far the two crystals would react in time, or whether this interface could be grown. Other faces, endings or oxygen contents can give very different values."], "caution": "Some of these results are doubtful; see the notes after them.", "substrate": {"formula": "TlBr", "space_group": "Pm-3m", "lattice_lengths_A": [3.952, 3.952, 3.952], "face": "(110)", "cells_in_the_ending": 1, "outer_planes_before_relaxing": "TlBr, TlBr at 2.8 Å", "on_the_relaxed_bare_face": "each element's outermost atom lies at a depth of 0.0 Å for Br and 0.1 Å for Tl", "hse06_gap_eV": 1.81, "r2scan_rvv10_gap_without_spin_orbit_coupling_eV": 2.19, "spin_orbit_coupling_included": true, "bare_ionisation_energy_eV": 5.89, "bare_electron_affinity_eV": 4.09}, "film": {"formula": "BeSe", "space_group": "F-43m", "lattice_lengths_A": [5.156, 5.156, 5.156], "face": "(100)", "cells_in_the_ending": 2, "outer_planes_before_relaxing": "Se, Be₂ at 1.3 Å, Se₂ at 2.6 Å", "on_the_relaxed_bare_face": "each element's outermost atom lies at a depth of 0.0 Å for Se and 1.5 Å for Be", "note": "The lattice lengths are the unstrained crystal's, and the bare levels the strained film's.", "hse06_gap_eV": 3.34, "r2scan_rvv10_gap_without_spin_orbit_coupling_eV": 3.06, "spin_orbit_coupling_included": true, "bare_ionisation_energy_eV": null, "bare_electron_affinity_eV": null}, "fit": "10 cells of BeSe(100) on 6 of TlBr(110), with [02-1] along [1-10], in 132.5 Å² and 224 atoms; the film is strained by +2.9% and −3.0% in the plane and +0.2% along its normal", "values": {"valence_offset_eV": null, "conduction_offset_eV": null, "work_of_separation_J_per_m2": null, "shortest_distance_across_A": null, "interface_dipole_eV": null, "alignment": null}, "standard_errors": {}, "definitions": {"valence_offset_eV": "The film's valence edge less the substrate's.", "conduction_offset_eV": "The film's conduction edge less the substrate's.", "work_of_separation_J_per_m2": "The energy to part the interface into two relaxed slabs, with the film still strained.", "shortest_distance_across_A": "The shortest distance between an atom of the substrate and one of the film.", "interface_dipole_eV": "How far joining raises the film's levels against the substrate's, from where a common vacuum level puts them."}, "search": ["TlBr ends, before relaxing and in one cell of its face, in TlBr, TlBr at 2.8 Å", "BeSe(100) is made neutral by a partly filled outer plane, and ends, before relaxing and in 2 cells of its face, in Se, Be₂ at 1.3 Å, Se₂ at 2.6 Å"], "other_endings": [], "bonding": null, "structure": {"cell_A": [[0.0, 11.179, 0.0], [-11.857, 0.0, 0.0], [0.0, 0.0, 51.84]], "symbols": "Tl Br Tl Br Tl Br Tl Br Tl Br Tl Br Tl Br Tl Br Tl Br Tl Br Tl Br Tl Br Tl Br Tl Br Tl Br Tl Br Tl Br Tl Br Tl Br Tl Br Tl Br Tl Br Tl Br Tl Br Tl Br Tl Br Tl Br Tl Br Tl Br Tl Br Tl Br Tl Br Tl Br Tl Br Tl Br Tl Br Tl Br Tl Br Tl Br Tl Br Tl Br Tl Br Se Be Be Se Se Be Be Se Se Be Be Se Se Be Be Se Se Be Be Se Se Be Be Se Se Be Be Se Se Be Be Se Se Be Be Se Se Be Be Se Se Be Be Se Se Be Be Se Se Be Be Se Se Be Be Se Se Be Be Se Se Be Be Se Se Be Be Se Se Be Be Se Se Be Be Se Se Be Be Se Se Be Be Se Se Be Be Se Se Be Be Se Se Be Be Se Se Be Be Se Se Be Be Se Se Be Be Se Se Be Be Se Se Be Be Se Se Be Be Se Se Be Be Se Se Be Be Se Se Be Be Se Se Be Be Se Se Be Be Se", "substrate_atoms": 84, "positions_from_the_learned_potential_A": [[-7.92, 5.58, 6.81], [-5.95, 2.8, 6.81], [-7.91, 2.8, 9.56], [-5.94, 5.59, 9.55], [-7.9, 0.0, 12.43], [-5.93, 2.79, 12.43], [-7.9, 2.79, 15.23], [-5.93, 0.0, 15.23], [-7.9, 0.0, 18.02], [-5.93, 2.79, 18.02], [-7.87, 2.84, 21.01], [-5.87, 0.05, 20.8], [-7.9, 11.15, 23.51], [-5.88, 2.79, 23.7], [-7.92, 11.17, 6.81], [-5.95, 8.39, 6.81], [-7.91, 8.39, 9.56], [-5.94, 0.0, 9.55], [-7.9, 5.59, 12.43], [-5.93, 8.38, 12.43], [-7.9, 8.38, 15.23], [-5.93, 5.59, 15.23], [-7.9, 5.59, 18.02], [-5.93, 8.38, 18.02], [-7.9, 8.35, 20.91], [-5.92, 5.58, 20.88], [-7.85, 5.69, 23.89], [-5.96, 8.47, 23.49], [-3.97, 5.58, 6.81], [-1.99, 2.8, 6.81], [-3.96, 2.8, 9.56], [-1.99, 5.59, 9.55], [-3.95, 0.0, 12.43], [-1.98, 2.79, 12.43], [-3.95, 2.79, 15.23], [-1.98, 0.0, 15.23], [-3.95, 0.0, 18.02], [-1.98, 2.79, 18.02], [-3.93, 2.8, 20.86], [-1.97, 11.15, 20.81], [-3.95, 0.17, 23.84], [-1.9, 2.75, 23.37], [-3.97, 11.17, 6.81], [-1.99, 8.39, 6.81], [-3.96, 8.39, 9.56], [-1.99, 0.0, 9.55], [-3.95, 5.59, 12.43], [-1.98, 8.38, 12.43], [-3.95, 8.38, 15.23], [-1.98, 5.59, 15.23], [-3.95, 5.59, 18.02], [-1.98, 8.38, 18.02], [-3.95, 8.41, 20.94], [-1.94, 5.6, 20.79], [-3.92, 5.53, 23.74], [-2.04, 8.37, 23.55], [-0.02, 5.58, 6.81], [-9.9, 2.8, 6.81], [-0.01, 2.8, 9.56], [-9.89, 5.59, 9.55], [0.0, 0.0, 12.43], [-9.88, 2.79, 12.43], [0.0, 2.79, 15.23], [-9.88, 0.0, 15.23], [0.0, 0.0, 18.02], [-9.88, 2.79, 18.02], [-11.76, 2.73, 20.9], [-9.87, 11.13, 20.77], [-11.81, 11.06, 23.81], [-9.83, 2.74, 23.6], [-0.02, 11.17, 6.81], [-9.9, 8.39, 6.81], [-0.01, 8.39, 9.56], [-9.89, 0.0, 9.55], [0.0, 5.59, 12.43], [-9.88, 8.38, 12.43], [0.0, 8.38, 15.23], [-9.88, 5.59, 15.23], [0.0, 5.59, 18.02], [-9.88, 8.38, 18.02], [-0.03, 8.38, 20.93], [-9.84, 5.6, 20.89], [-11.81, 5.55, 23.7], [-9.85, 8.35, 23.67], [-5.12, 1.52, 45.03], [-4.67, 2.77, 43.47], [-5.56, 0.26, 43.47], [-3.93, 10.46, 42.31], [-7.48, 0.4, 42.35], [-3.31, 0.96, 41.0], [-6.92, 2.08, 41.01], [-5.11, 1.52, 39.76], [-6.3, 9.34, 39.74], [-4.52, 3.19, 38.44], [-5.7, 11.02, 38.44], [-3.93, 10.46, 37.18], [-7.48, 0.4, 37.18], [-3.33, 0.96, 35.86], [-6.89, 2.08, 35.86], [-5.11, 1.52, 34.59], [-6.3, 9.34, 34.59], [-4.52, 3.19, 33.28], [-5.7, 11.02, 33.28], [-3.92, 10.46, 32.03], [-7.48, 0.4, 32.01], [-3.34, 0.93, 30.72], [-6.88, 2.1, 30.73], [-5.12, 1.51, 29.43], [-6.29, 9.33, 29.44], [-8.8, 0.83, 28.26], [-6.15, 11.16, 28.27], [-7.45, 0.48, 26.74], [-0.38, 3.75, 45.03], [-11.78, 5.0, 43.47], [-0.81, 2.5, 43.47], [-11.04, 1.52, 42.31], [-2.74, 2.64, 42.35], [-10.42, 3.19, 41.0], [-2.17, 4.31, 41.01], [-0.37, 3.75, 39.76], [-1.55, 0.4, 39.74], [-11.63, 5.43, 38.44], [-0.96, 2.08, 38.44], [-11.04, 1.52, 37.18], [-2.74, 2.64, 37.18], [-10.45, 3.19, 35.86], [-2.15, 4.31, 35.86], [-0.37, 3.75, 34.59], [-1.55, 0.4, 34.59], [-11.63, 5.43, 33.28], [-0.96, 2.08, 33.28], [-11.04, 1.52, 32.03], [-2.74, 2.63, 32.01], [-10.47, 3.17, 30.72], [-2.13, 4.34, 30.72], [-0.37, 3.76, 29.41], [-1.55, 0.4, 29.44], [-4.07, 3.04, 28.28], [-1.46, 2.23, 28.26], [-2.78, 2.63, 26.73], [-2.75, 8.23, 45.03], [-2.3, 9.48, 43.47], [-3.18, 6.97, 43.47], [-1.55, 5.99, 42.31], [-5.11, 7.11, 42.35], [-0.94, 7.66, 41.0], [-4.54, 8.79, 41.01], [-2.74, 8.23, 39.76], [-3.93, 4.87, 39.74], [-2.15, 9.9, 38.44], [-3.33, 6.55, 38.44], [-1.55, 5.99, 37.18], [-5.11, 7.11, 37.18], [-0.96, 7.67, 35.86], [-4.52, 8.78, 35.86], [-2.74, 8.23, 34.59], [-3.93, 4.87, 34.59], [-2.15, 9.9, 33.28], [-3.33, 6.55, 33.28], [-1.55, 5.99, 32.03], [-5.11, 7.11, 32.01], [-0.97, 7.65, 30.73], [-4.5, 8.81, 30.72], [-2.73, 8.22, 29.42], [-3.93, 4.86, 29.46], [-6.41, 7.51, 28.25], [-3.79, 6.69, 28.28], [-5.07, 7.14, 26.73], [-9.86, 10.46, 45.03], [-9.41, 0.53, 43.47], [-10.3, 9.21, 43.47], [-8.67, 8.23, 42.31], [-0.37, 9.34, 42.35], [-8.05, 9.9, 41.0], [-11.66, 11.02, 41.01], [-9.86, 10.46, 39.76], [-11.04, 7.11, 39.74], [-9.26, 0.96, 38.44], [-10.45, 8.78, 38.44], [-8.67, 8.23, 37.18], [-0.37, 9.34, 37.18], [-8.08, 9.9, 35.86], [-11.63, 11.02, 35.86], [-9.85, 10.46, 34.59], [-11.04, 7.11, 34.59], [-9.26, 0.96, 33.28], [-10.45, 8.78, 33.28], [-8.67, 8.23, 32.03], [-0.36, 9.35, 32.01], [-8.08, 9.88, 30.72], [-11.62, 11.05, 30.72], [-9.84, 10.47, 29.41], [-11.03, 7.12, 29.46], [-1.68, 9.75, 28.26], [-10.9, 8.94, 28.26], [-0.38, 9.27, 26.73], [-7.49, 5.99, 45.03], [-7.04, 7.24, 43.47], [-7.93, 4.74, 43.47], [-6.3, 3.75, 42.31], [-9.86, 4.87, 42.35], [-5.68, 5.43, 41.0], [-9.29, 6.55, 41.01], [-7.48, 5.99, 39.76], [-8.67, 2.64, 39.74], [-6.89, 7.67, 38.44], [-8.08, 4.31, 38.44], [-6.3, 3.75, 37.18], [-9.85, 4.87, 37.18], [-5.7, 5.43, 35.86], [-9.26, 6.55, 35.86], [-7.48, 5.99, 34.59], [-8.67, 2.64, 34.59], [-6.89, 7.67, 33.28], [-8.08, 4.31, 33.28], [-6.3, 3.76, 32.04], [-9.85, 4.87, 32.0], [-5.72, 5.41, 30.72], [-9.24, 6.57, 30.72], [-7.48, 5.99, 29.4], [-8.67, 2.64, 29.46], [-11.17, 5.3, 28.28], [-8.54, 4.45, 28.27], [-9.87, 4.85, 26.74]], "relaxed_positions_A": [[-7.92, 5.58, 6.81], [-5.95, 2.8, 6.81], [-7.91, 2.8, 9.56], [-5.94, 5.59, 9.55], [-7.9, 0.0, 12.43], [-5.93, 2.79, 12.43], [-7.9, 2.79, 15.23], [-5.93, 0.0, 15.23], [-7.9, 0.0, 18.02], [-5.93, 2.79, 18.02], [-7.88, 2.82, 20.94], [-5.89, 0.04, 20.84], [-7.92, 11.13, 23.44], [-5.88, 2.81, 23.66], [-7.92, 11.17, 6.81], [-5.95, 8.39, 6.81], [-7.91, 8.39, 9.56], [-5.94, 0.0, 9.55], [-7.9, 5.59, 12.43], [-5.93, 8.38, 12.43], [-7.9, 8.38, 15.23], [-5.93, 5.59, 15.23], [-7.9, 5.59, 18.02], [-5.93, 8.38, 18.02], [-7.9, 8.38, 20.81], [-5.93, 5.58, 20.89], [-7.89, 5.7, 23.6], [-5.97, 8.43, 23.48], [-3.97, 5.58, 6.81], [-1.99, 2.8, 6.81], [-3.96, 2.8, 9.56], [-1.99, 5.59, 9.55], [-3.95, 0.0, 12.43], [-1.98, 2.79, 12.43], [-3.95, 2.79, 15.23], [-1.98, 0.0, 15.23], [-3.95, 0.0, 18.02], [-1.98, 2.79, 18.02], [-3.94, 2.81, 20.78], [-1.98, 11.16, 20.84], [-3.95, 0.14, 23.53], [-1.92, 2.8, 23.38], [-3.97, 11.17, 6.81], [-1.99, 8.39, 6.81], [-3.96, 8.39, 9.56], [-1.99, 0.0, 9.55], [-3.95, 5.59, 12.43], [-1.98, 8.38, 12.43], [-3.95, 8.38, 15.23], [-1.98, 5.59, 15.23], [-3.95, 5.59, 18.02], [-1.98, 8.38, 18.02], [-3.94, 8.4, 20.89], [-1.95, 5.59, 20.83], [-3.95, 5.52, 23.53], [-2.01, 8.34, 23.53], [-0.02, 5.58, 6.81], [-9.9, 2.8, 6.81], [-0.01, 2.8, 9.56], [-9.89, 5.59, 9.55], [0.0, 0.0, 12.43], [-9.88, 2.79, 12.43], [0.0, 2.79, 15.23], [-9.88, 0.0, 15.23], [0.0, 0.0, 18.02], [-9.88, 2.79, 18.02], [-11.8, 2.77, 20.83], [-9.9, 11.14, 20.82], [-11.86, 11.1, 23.54], [-9.88, 2.72, 23.56], [-0.02, 11.17, 6.81], [-9.9, 8.39, 6.81], [-0.01, 8.39, 9.56], [-9.89, 0.0, 9.55], [0.0, 5.59, 12.43], [-9.88, 8.38, 12.43], [0.0, 8.38, 15.23], [-9.88, 5.59, 15.23], [0.0, 5.59, 18.02], [-9.88, 8.38, 18.02], [-0.03, 8.37, 20.84], [-9.86, 5.6, 20.91], [-11.81, 5.59, 23.53], [-9.88, 8.37, 23.67], [-5.12, 1.52, 45.05], [-4.67, 2.77, 43.48], [-5.56, 0.27, 43.49], [-3.93, 10.46, 42.33], [-7.49, 0.4, 42.36], [-3.31, 0.96, 41.02], [-6.92, 2.08, 41.02], [-5.11, 1.52, 39.77], [-6.3, 9.34, 39.76], [-4.52, 3.2, 38.46], [-5.7, 11.02, 38.46], [-3.93, 10.46, 37.19], [-7.48, 0.4, 37.19], [-3.33, 0.96, 35.88], [-6.89, 2.08, 35.88], [-5.11, 1.52, 34.61], [-6.3, 9.35, 34.61], [-4.52, 3.2, 33.3], [-5.7, 11.02, 33.3], [-3.93, 10.46, 32.05], [-7.49, 0.4, 32.03], [-3.34, 0.93, 30.73], [-6.88, 2.1, 30.73], [-5.12, 1.51, 29.44], [-6.3, 9.34, 29.46], [-8.8, 0.83, 28.25], [-6.16, 11.16, 28.26], [-7.46, 0.46, 26.74], [-0.38, 3.76, 45.05], [-11.78, 5.01, 43.48], [-0.81, 2.5, 43.49], [-11.04, 1.52, 42.33], [-2.74, 2.64, 42.36], [-10.42, 3.19, 41.02], [-2.17, 4.32, 41.02], [-0.37, 3.76, 39.77], [-1.56, 0.4, 39.76], [-11.63, 5.43, 38.46], [-0.96, 2.08, 38.46], [-11.04, 1.52, 37.19], [-2.74, 2.64, 37.19], [-10.45, 3.2, 35.88], [-2.15, 4.31, 35.88], [-0.37, 3.76, 34.61], [-1.56, 0.4, 34.61], [-11.63, 5.43, 33.3], [-0.96, 2.08, 33.3], [-11.04, 1.52, 32.05], [-2.74, 2.64, 32.03], [-10.47, 3.18, 30.73], [-2.13, 4.34, 30.73], [-0.37, 3.76, 29.42], [-1.55, 0.4, 29.46], [-4.07, 3.04, 28.26], [-1.45, 2.24, 28.25], [-2.77, 2.64, 26.73], [-2.75, 8.23, 45.05], [-2.3, 9.48, 43.48], [-3.19, 6.97, 43.49], [-1.56, 5.99, 42.33], [-5.11, 7.11, 42.36], [-0.94, 7.67, 41.02], [-4.55, 8.79, 41.02], [-2.74, 8.23, 39.77], [-3.93, 4.87, 39.76], [-2.15, 9.9, 38.46], [-3.33, 6.55, 38.46], [-1.56, 5.99, 37.19], [-5.11, 7.11, 37.19], [-0.96, 7.67, 35.88], [-4.52, 8.79, 35.88], [-2.74, 8.23, 34.61], [-3.93, 4.87, 34.61], [-2.15, 9.9, 33.3], [-3.33, 6.55, 33.3], [-1.55, 5.99, 32.05], [-5.11, 7.11, 32.03], [-0.97, 7.64, 30.73], [-4.5, 8.81, 30.73], [-2.74, 8.23, 29.43], [-3.93, 4.87, 29.47], [-6.41, 7.52, 28.23], [-3.79, 6.69, 28.26], [-5.07, 7.15, 26.72], [-9.86, 10.46, 45.05], [-9.41, 0.53, 43.48], [-10.3, 9.21, 43.49], [-8.67, 8.23, 42.33], [-0.37, 9.34, 42.36], [-8.05, 9.9, 41.02], [-11.66, 11.02, 41.02], [-9.86, 10.46, 39.77], [-11.04, 7.11, 39.76], [-9.26, 0.96, 38.46], [-10.45, 8.79, 38.46], [-8.67, 8.23, 37.19], [-0.37, 9.35, 37.19], [-8.08, 9.9, 35.88], [-11.63, 11.02, 35.88], [-9.85, 10.46, 34.61], [-11.04, 7.11, 34.61], [-9.26, 0.96, 33.3], [-10.45, 8.79, 33.3], [-8.67, 8.23, 32.05], [-0.37, 9.35, 32.03], [-8.09, 9.88, 30.72], [-11.62, 11.05, 30.72], [-9.85, 10.47, 29.42], [-11.04, 7.12, 29.47], [-1.68, 9.75, 28.24], [-10.91, 8.94, 28.23], [-0.39, 9.29, 26.71], [-7.49, 5.99, 45.05], [-7.04, 7.24, 43.48], [-7.93, 4.74, 43.49], [-6.3, 3.76, 42.33], [-9.86, 4.87, 42.36], [-5.68, 5.43, 41.02], [-9.29, 6.55, 41.02], [-7.48, 5.99, 39.77], [-8.67, 2.64, 39.76], [-6.89, 7.67, 38.46], [-8.08, 4.31, 38.46], [-6.3, 3.76, 37.19], [-9.85, 4.87, 37.19], [-5.7, 5.43, 35.88], [-9.26, 6.55, 35.88], [-7.48, 5.99, 34.61], [-8.67, 2.64, 34.61], [-6.89, 7.67, 33.3], [-8.08, 4.31, 33.3], [-6.3, 3.76, 32.05], [-9.85, 4.88, 32.02], [-5.72, 5.41, 30.72], [-9.25, 6.58, 30.72], [-7.48, 5.99, 29.41], [-8.68, 2.64, 29.47], [-11.17, 5.3, 28.25], [-8.54, 4.45, 28.24], [-9.87, 4.85, 26.72]], "largest_force_eV_per_A": 0.023}, "notes_on_the_results": {"warnings": ["The slab of BeSe carries a field. The values are less sure for that.", "BeSe's bare levels, and so the dipole, are those of its partly filled plane, and may be far from a real surface's. So may the line-up, where the crystals hardly bond.", "The comparison with measurements had no search of the whole zone, and took every spin–orbit shift from r²SCAN, so it doesn't test how the edges of TlBr are found here."], "why_null": "Values of bare_ionisation_energy_eV, bare_electron_affinity_eV, valence_offset_eV, conduction_offset_eV, work_of_separation_J_per_m2, interface_dipole_eV, alignment, shortest_distance_across_A and bonding that aren't known to be sound are left out."}, "run_times": ["structure search with the learned potential PET-MAD and D3 (224 atoms): 627 s on 16 vCPUs (AMD EPYC).", "r²SCAN+rVV10 potentials and edges of a bulk crystal in our DFT code, 2 runs (2 atoms): 5 s each on 16 vCPUs (Intel Xeon).", "HSE06 band edges of a bulk crystal in our DFT code, 2 runs (2 atoms): 5 to 9 s each on 16 vCPUs (AMD EPYC).", "r²SCAN+rVV10 relaxation of a slab in our DFT code, 3 runs (84 to 224 atoms): 115 to 932 s each on 16 vCPUs (Intel Xeon).", "r²SCAN+rVV10 single point of a slab in our DFT code, 3 runs (84 to 224 atoms): 26 to 189 s each on 16 vCPUs (AMD EPYC).", "HSE06 band edges of TlBr, at listed points and over the zone, in our DFT code (2 atoms): 7 s on 16 vCPUs (AMD EPYC).", "HSE06 band edges of TlBr over the zone, without and with spin–orbit coupling, each started from r²SCAN, in our DFT code (2 atoms): 58 s on 16 vCPUs (Intel Xeon).", "HSE06 band edges of BeSe, at listed points and over the zone, in our DFT code (2 atoms): 7 s on 16 vCPUs (AMD EPYC)."]}